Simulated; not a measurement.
{"series": "Diffusion of Mg along grain boundaries of W (bcc)", "what_changes": "the boundary", "about": "These values are gathered from the members' own records, and the series may have further members that aren't given here. A pair of members is compared in the methods that have both. The methods disagree on it if two put it in opposite orders, each by more than any stated margin, and it's otherwise too close to tell if one is within that margin. Signs are counted likewise. A percentage is null where the mean size is within the margin. Agreement between methods doesn't show that they're right.", "quantities": [{"quantity": "activation energy in the easiest direction, in eV", "methods_and_checks": ["r²SCAN forms and saddles in the DFT code, from a learned potential's search, with the other methods as single points on those structures, scaled to their own lattices. They're at 0 K, with one defect in a small periodic cell. Each activation energy counts from the lowest state in its own cell, so a boundary that binds the mover can have a higher one than the crystal and still carry more. H, B, C, N and O were made to travel only as interstitials. This sort missed its lab check, of activation energies in metals. Differences between guests in one metal were off by 0.41 eV, or 148% of their measured size. Differences between metals' self-diffusion were off by 0.50 eV, or 54% of their measured size. Most guests' measurements are of the triple product, which includes segregation, and were compared with the route's top over the guest in the perfect crystal. The median of three of our higher-energy boundaries stood for a polycrystal. Each was taken in its easiest direction, though a real polycrystal needs the harder ones too."], "members": [{"member": "Σ3 (112)[1-10] symmetric tilt boundary", "r²SCAN": 4.66, "PBEsol": 4.45, "RPBE": 4.18}, {"member": "Σ5 (310)[001] symmetric tilt boundary", "r²SCAN": 3.59, "PBEsol": 3.36, "RPBE": 3.23}, {"member": "Σ3 (111)[1-10] symmetric tilt boundary", "r²SCAN": 2.54, "PBEsol": 2.43, "RPBE": 2.36}, {"member": "Σ9 (114)[1-10] symmetric tilt boundary", "r²SCAN": 3.61, "PBEsol": 3.6, "RPBE": 3.55}, {"member": "Σ5 (210)[001] symmetric tilt boundary", "note": "For Mg in place of W, with one W vacancy, at the boundary: its highest hop along [001] moves 4 atoms at once, by 8.8 Å in all, in a cell only 7.1 Å wide, so its barrier may depend on that width.", "r²SCAN": 3.29, "PBEsol": 3.22, "RPBE": 3.09}], "agreement": {"margin": 0.05, "all methods": {"on_each_member's_sign": {"agree": 5, "disagree": 0}, "on_each_pair's_order": {"agree": 9, "disagree": 0, "too_close_to_tell": 1}}, "PBEsol against r²SCAN": {"on_each_member's_sign": {"agree": 5, "disagree": 0}, "on_each_pair's_order": {"agree": 9, "disagree": 0, "too_close_to_tell": 1}, "mean_difference": -0.126, "mean_absolute_difference_as_percent_of_the_mean_size": 3.6, "mean_absolute_difference_in_changes_between_members_as_percent_of_their_mean_size": 12.7}, "RPBE against r²SCAN": {"on_each_member's_sign": {"agree": 5, "disagree": 0}, "on_each_pair's_order": {"agree": 9, "disagree": 0, "too_close_to_tell": 1}, "mean_difference": -0.256, "mean_absolute_difference_as_percent_of_the_mean_size": 7.2, "mean_absolute_difference_in_changes_between_members_as_percent_of_their_mean_size": 22.4}}}, {"quantity": "segregation energy of the lowest state, in eV (negative where it's bound)", "methods_and_checks": ["r²SCAN forms and saddles in the DFT code, from a learned potential's search, with the other methods as single points on those structures, scaled to their own lattices. They're at 0 K, with one defect in a small periodic cell. Each activation energy counts from the lowest state in its own cell, so a boundary that binds the mover can have a higher one than the crystal and still carry more. H, B, C, N and O were made to travel only as interstitials. This sort missed its lab check, of activation energies in metals. Differences between guests in one metal were off by 0.41 eV, or 148% of their measured size. Differences between metals' self-diffusion were off by 0.50 eV, or 54% of their measured size. Most guests' measurements are of the triple product, which includes segregation, and were compared with the route's top over the guest in the perfect crystal. The median of three of our higher-energy boundaries stood for a polycrystal. Each was taken in its easiest direction, though a real polycrystal needs the harder ones too."], "members": [{"member": "Σ3 (112)[1-10] symmetric tilt boundary", "r²SCAN": -0.12, "PBEsol": -0.04, "RPBE": -0.06}, {"member": "Σ5 (310)[001] symmetric tilt boundary", "r²SCAN": -0.28, "PBEsol": -0.23, "RPBE": -0.22}, {"member": "Σ3 (111)[1-10] symmetric tilt boundary", "r²SCAN": -0.77, "PBEsol": -0.64, "RPBE": -0.66}, {"member": "Σ9 (114)[1-10] symmetric tilt boundary", "r²SCAN": -1.36, "PBEsol": -1.28, "RPBE": -1.29}, {"member": "Σ5 (210)[001] symmetric tilt boundary", "note": "For Mg in place of W, with one W vacancy, at the boundary: its highest hop along [001] moves 4 atoms at once, by 8.8 Å in all, in a cell only 7.1 Å wide, so its barrier may depend on that width.", "r²SCAN": -0.9, "PBEsol": -0.73, "RPBE": -0.8}], "agreement": {"margin": 0.05, "all methods": {"on_each_member's_sign": {"agree": 4, "disagree": 0, "too_close_to_tell": 1}, "on_each_pair's_order": {"agree": 10, "disagree": 0}}, "PBEsol against r²SCAN": {"on_each_member's_sign": {"agree": 4, "disagree": 0, "too_close_to_tell": 1}, "on_each_pair's_order": {"agree": 10, "disagree": 0}, "mean_difference": 0.102, "mean_absolute_difference_as_percent_of_the_mean_size": 14.9, "mean_absolute_difference_in_changes_between_members_as_percent_of_their_mean_size": 9.4}, "RPBE against r²SCAN": {"on_each_member's_sign": {"agree": 5, "disagree": 0}, "on_each_pair's_order": {"agree": 10, "disagree": 0}, "mean_difference": 0.08, "mean_absolute_difference_as_percent_of_the_mean_size": 11.7, "mean_absolute_difference_in_changes_between_members_as_percent_of_their_mean_size": 4.5}}}, {"quantity": "activation energy in the easiest direction less the perfect crystal's, in eV", "methods_and_checks": ["r²SCAN forms and saddles in the DFT code, from a learned potential's search, with the other methods as single points on those structures, scaled to their own lattices. They're at 0 K, with one defect in a small periodic cell. Each activation energy counts from the lowest state in its own cell, so a boundary that binds the mover can have a higher one than the crystal and still carry more. H, B, C, N and O were made to travel only as interstitials. This sort missed its lab check, of activation energies in metals. Differences between guests in one metal were off by 0.41 eV, or 148% of their measured size. Differences between metals' self-diffusion were off by 0.50 eV, or 54% of their measured size. Most guests' measurements are of the triple product, which includes segregation, and were compared with the route's top over the guest in the perfect crystal. The median of three of our higher-energy boundaries stood for a polycrystal. Each was taken in its easiest direction, though a real polycrystal needs the harder ones too."], "members": [{"member": "Σ3 (112)[1-10] symmetric tilt boundary", "r²SCAN": -0.66, "PBEsol": -0.59, "RPBE": -0.56}, {"member": "Σ5 (310)[001] symmetric tilt boundary", "r²SCAN": -1.73, "PBEsol": -1.67, "RPBE": -1.5}, {"member": "Σ3 (111)[1-10] symmetric tilt boundary", "r²SCAN": -2.77, "PBEsol": -2.61, "RPBE": -2.38}, {"member": "Σ9 (114)[1-10] symmetric tilt boundary", "r²SCAN": -1.7, "PBEsol": -1.43, "RPBE": -1.18}, {"member": "Σ5 (210)[001] symmetric tilt boundary", "note": "For Mg in place of W, with one W vacancy, at the boundary: its highest hop along [001] moves 4 atoms at once, by 8.8 Å in all, in a cell only 7.1 Å wide, so its barrier may depend on that width.", "r²SCAN": -2.03, "PBEsol": -1.81, "RPBE": -1.65}], "agreement": {"margin": 0.05, "all methods": {"on_each_member's_sign": {"agree": 5, "disagree": 0}, "on_each_pair's_order": {"agree": 9, "disagree": 0, "too_close_to_tell": 1}}, "PBEsol against r²SCAN": {"on_each_member's_sign": {"agree": 5, "disagree": 0}, "on_each_pair's_order": {"agree": 9, "disagree": 0, "too_close_to_tell": 1}, "mean_difference": 0.156, "mean_absolute_difference_as_percent_of_the_mean_size": 8.8, "mean_absolute_difference_in_changes_between_members_as_percent_of_their_mean_size": 12.5}, "RPBE against r²SCAN": {"on_each_member's_sign": {"agree": 5, "disagree": 0}, "on_each_pair's_order": {"agree": 9, "disagree": 0, "too_close_to_tell": 1}, "mean_difference": 0.324, "mean_absolute_difference_as_percent_of_the_mean_size": 18.2, "mean_absolute_difference_in_changes_between_members_as_percent_of_their_mean_size": 22.0}}}, {"quantity": "activation energy of that mover's dilute flux in the easiest direction less the perfect crystal's, in eV (with the segregation energy counted)", "methods_and_checks": ["r²SCAN forms and saddles in the DFT code, from a learned potential's search, with the other methods as single points on those structures, scaled to their own lattices. They're at 0 K, with one defect in a small periodic cell. Each activation energy counts from the lowest state in its own cell, so a boundary that binds the mover can have a higher one than the crystal and still carry more. H, B, C, N and O were made to travel only as interstitials. This sort missed its lab check, of activation energies in metals. Differences between guests in one metal were off by 0.41 eV, or 148% of their measured size. Differences between metals' self-diffusion were off by 0.50 eV, or 54% of their measured size. Most guests' measurements are of the triple product, which includes segregation, and were compared with the route's top over the guest in the perfect crystal. The median of three of our higher-energy boundaries stood for a polycrystal. Each was taken in its easiest direction, though a real polycrystal needs the harder ones too."], "members": [{"member": "Σ3 (112)[1-10] symmetric tilt boundary", "r²SCAN": -0.79, "PBEsol": -0.63, "RPBE": -0.62}, {"member": "Σ5 (310)[001] symmetric tilt boundary", "r²SCAN": -2.02, "PBEsol": -1.9, "RPBE": -1.73}, {"member": "Σ3 (111)[1-10] symmetric tilt boundary", "r²SCAN": -3.54, "PBEsol": -3.25, "RPBE": -3.04}, {"member": "Σ9 (114)[1-10] symmetric tilt boundary", "r²SCAN": -3.07, "PBEsol": -2.72, "RPBE": -2.47}, {"member": "Σ5 (210)[001] symmetric tilt boundary", "note": "For Mg in place of W, with one W vacancy, at the boundary: its highest hop along [001] moves 4 atoms at once, by 8.8 Å in all, in a cell only 7.1 Å wide, so its barrier may depend on that width.", "r²SCAN": -2.93, "PBEsol": -2.54, "RPBE": -2.45}], "agreement": {"margin": 0.05, "all methods": {"on_each_member's_sign": {"agree": 5, "disagree": 0}, "on_each_pair's_order": {"agree": 9, "disagree": 0, "too_close_to_tell": 1}}, "PBEsol against r²SCAN": {"on_each_member's_sign": {"agree": 5, "disagree": 0}, "on_each_pair's_order": {"agree": 10, "disagree": 0}, "mean_difference": 0.262, "mean_absolute_difference_as_percent_of_the_mean_size": 10.6, "mean_absolute_difference_in_changes_between_members_as_percent_of_their_mean_size": 11.1}, "RPBE against r²SCAN": {"on_each_member's_sign": {"agree": 5, "disagree": 0}, "on_each_pair's_order": {"agree": 9, "disagree": 0, "too_close_to_tell": 1}, "mean_difference": 0.408, "mean_absolute_difference_as_percent_of_the_mean_size": 16.5, "mean_absolute_difference_in_changes_between_members_as_percent_of_their_mean_size": 16.3}}}]}